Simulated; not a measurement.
{"material": "I4/mmm Pt₂Si(112) on P4/nmm CaHBr(001)", "family": "metals on semiconductors and insulators", "design": {"substrate": "CaHBr", "film": "Pt2Si", "fit": 1}, "method": "One abrupt interface between two stoichiometric slabs in vacuum, at 0 K, with the film strained to the substrate. Indices are on the axes of each space group's standard setting. Each crystal was relaxed beforehand in r²SCAN+rVV10 in VASP. The learned potential PET-MAD ranked its faces and endings, and with D3 chose the arrangement, and but for magnetic metals and some other magnets set the film's thinning and inner displacements and each slab's far face, which DFT holds as they are. r²SCAN+rVV10 in our DFT code (PAW, 480 eV, dipole correction) relaxed up to 6 Å on each side of the interface, and the same atoms of each slab alone, for up to three pairs of endings. The values are those of the pair with the highest work of separation less the cost of its two cuts, which is the potential's less what the bare slabs gain in DFT. Band edges are those of the unstrained bulk crystals in HSE06, plus any spin–orbit shift from r²SCAN in VASP, lined up by the atoms' potentials in each slab's middle, and followed to the interface along any field there.", "check_against_measurements": {"summary": "The barriers were compared with published measurements on 249 pairs, whatever face was measured and with a pair's two barriers related by its measured gap, and were 0.45 eV off for electrons and 0.53 for holes (root mean square), with the largest misses on wide gaps. Their differences between two substrates under one metal beat predicting none, though for electrons only narrowly without the gaps of over 5 eV, but those between two metals on one substrate didn't: they were 0.44 eV off against 0.38, though 70% of those measured at 0.2 eV or more had the right sign. The works were compared with those of 62 pairs, mostly from liquid drops on ceramics or glass and then raised by 28% (the median by which the solid metals' calculated surface energies exceed their liquids' measured surface tensions), and were 0.76 J/m² too high on average, most of all on nitrides, SiC and diamond, and their differences were worse than predicting none (1.04 against 0.54 J/m²). The dipole is unchecked. Where two metals' barriers were calculated to differ by 0.65 eV or more, the measured difference was typically a third of that, so a ranking of metals is the calculation's, and may not hold in real contacts. The 25 electron barriers that were calculated at 0.6 eV or less, with 1.5 eV or more for holes, were 0.5 eV too low on average. About a fifth of the library was added after this comparison: most of its magnets, ordered alloys and semimetals, every crystal of over 24 atoms, and those with Pr, Nd or a noble gas. Eleven electron barriers with those metals, seven of them Cr's, were then 0.77 eV off, or 0.43 without Cr on BN, which was 2.2 eV too low. Three more were stopped unfinished.", "properties": {"electron barrier": {"bar": "missed, with an error in a change of substrate of 0.63 eV, against a bar of 0.40 and 1.31 for predicting no change", "least_change_taken_as_resolved": "0.65 eV"}, "hole barrier": {"bar": "missed, with an error in a change of substrate of 0.80 eV, against a bar of 0.40 and 1.71 for predicting no change", "least_change_taken_as_resolved": "0.8 eV"}}, "failed": {"a barrier's change between two metals on one substrate": "an error of 0.44 eV, against a bar of 0.40 and 0.38 for predicting no change", "work of separation": "an error in a change of 1.04 J/m², against a bar of 0.45 and 0.54 for predicting no change"}}, "known_limit": "Against measurements of liquid metals on crystals with a gap, this method's works of separation did worse than predicting no change. They are those of ideal, clean faces, and can be many times the measured ones, above all on diamond, SiC and nitrides.", "warnings": ["Nothing tests how far the two crystals would react in time, or whether this interface could be grown. Other faces, endings or oxygen contents can give very different values."], "substrate": {"formula": "CaHBr", "space_group": "P4/nmm", "lattice_lengths_A": [3.84, 3.84, 7.88], "face": "(001)", "cells_in_the_ending": 1, "outer_planes_before_relaxing": "Br, Ca at 1.3 Å, H₂ at 2.6 Å", "on_the_relaxed_bare_face": "each element's outermost atom lies at a depth of 0.0 Å for Br, 1.4 Å for Ca and 2.6 Å for H", "hse06_gap_eV": 5.15, "r2scan_rvv10_gap_without_spin_orbit_coupling_eV": 4.43, "spin_orbit_coupling_included": true, "bare_ionisation_energy_eV": 7.41, "bare_electron_affinity_eV": 2.26}, "film": {"formula": "Pt2Si", "space_group": "I4/mmm", "lattice_lengths_A": [3.938, 3.938, 5.954], "face": "(112)", "cells_in_the_ending": 1, "outer_planes_before_relaxing": "Pt₂Si, Pt₂Si at 2.0 Å", "on_the_relaxed_bare_face": "each element's outermost atom lies at a depth of 0.0 Å for Si and 0.1 Å for Pt", "note": "The lattice lengths are the unstrained crystal's, and the bare levels the strained film's.", "bare_work_function_eV": 5.29}, "fit": "4 cells of Pt₂Si(112) on 6 of CaHBr(001), with [1-10] along [110], in 88.5 Å² and 180 atoms; the film is strained by −0.1% and −2.5% in the plane and +1.2% along its normal", "values": {"electron_barrier_eV": 2.44, "hole_barrier_eV": 2.71, "work_of_separation_J_per_m2": 0.31, "shortest_distance_across_A": 3.28, "interface_dipole_eV": 0.59}, "standard_errors": {}, "definitions": {"electron_barrier_eV": "The substrate's conduction edge less the Fermi level.", "hole_barrier_eV": "The Fermi level less the substrate's valence edge.", "work_of_separation_J_per_m2": "The energy to part the interface into two relaxed slabs, with the film still strained.", "shortest_distance_across_A": "The shortest distance between an atom of the substrate and one of the film.", "interface_dipole_eV": "How far joining raises the film's levels against the substrate's, from where a common vacuum level puts them."}, "search": ["the learned potential PET-MAD, with D3's dispersion, relaxed 32 placings, and has a work of separation of 0.35 J/m² for this one", "CaHBr ends, before relaxing and in one cell of its face, in Br, Ca at 1.3 Å, H₂ at 2.6 Å", "Pt₂Si ends, before relaxing and in one cell of its face, in Pt₂Si, Pt₂Si at 2.0 Å"], "other_endings": [], "bonding": "shortest distance across 3.28 Å (Pt–Br, the film's atom first); contacts within 1.17 times their covalent radii and 0.7 Å of both atoms' shortest: none", "structure": {"cell_A": [[3.84, 3.84, 0.0], [-11.521, 11.521, 0.0], [0.0, 0.0, 48.0]], "symbols": "Br Ca H H Ca Br Br Ca H H Ca Br Br Ca H H Ca Br Br Ca H H Ca Br Br Ca H H Ca Br Br Ca H H Ca Br Br Ca H H Ca Br Br Ca H H Ca Br Br Ca H H Ca Br Br Ca H H Ca Br Br Ca H H Ca Br Br Ca H H Ca Br Br Ca H H Ca Br Br Ca H H Ca Br Br Ca H H Ca Br Br Ca H H Ca Br Br Ca H H Ca Br Br Ca H H Ca Br Pt Pt Si Pt Pt Si Pt Pt Si Pt Pt Si Pt Pt Si Pt Pt Si Pt Pt Si Pt Pt Si Pt Pt Si Pt Pt Si Pt Pt Si Pt Pt Si Pt Pt Si Pt Pt Si Pt Pt Si Pt Pt Si Pt Pt Si Pt Pt Si Pt Pt Si Pt Pt Si Pt Pt Si Pt Pt Si Pt Pt Si Pt Pt Si", "substrate_atoms": 108, "positions_from_the_learned_potential_A": [[-5.76, 7.69, 6.86], [-7.68, 9.6, 8.22], [-7.68, 7.68, 9.51], [-5.77, 9.6, 9.51], [-5.77, 7.68, 10.8], [-7.68, 9.6, 12.1], [-5.76, 7.68, 14.77], [-7.68, 9.6, 16.08], [-7.68, 7.68, 17.38], [-5.76, 9.6, 17.38], [-5.76, 7.68, 18.67], [-7.68, 9.6, 19.98], [-5.76, 7.68, 22.65], [-7.69, 9.61, 23.96], [-3.85, 11.53, 25.23], [-5.77, 9.61, 25.24], [-5.76, 7.68, 26.48], [-7.68, 9.55, 27.85], [-5.76, 11.53, 6.86], [-7.68, 13.44, 8.22], [-7.68, 11.52, 9.51], [-5.77, 13.44, 9.51], [-5.77, 11.52, 10.8], [-7.68, 13.44, 12.1], [-5.76, 11.52, 14.77], [-7.68, 13.44, 16.08], [-7.68, 11.52, 17.38], [-5.76, 13.44, 17.38], [-5.76, 11.52, 18.67], [-7.68, 13.44, 19.98], [-5.76, 11.52, 22.65], [-7.68, 13.44, 23.96], [-7.68, 11.52, 25.27], [-5.76, 13.44, 25.27], [-5.76, 11.52, 26.56], [-7.69, 13.48, 27.84], [-1.92, 3.84, 6.86], [-3.84, 5.76, 8.22], [-3.84, 3.84, 9.51], [-1.93, 5.76, 9.51], [-1.93, 3.84, 10.8], [-3.84, 5.76, 12.1], [-1.92, 3.84, 14.77], [-3.84, 5.76, 16.08], [-3.84, 3.84, 17.38], [-1.92, 5.76, 17.38], [-1.92, 3.84, 18.67], [-3.84, 5.76, 19.98], [-1.92, 3.84, 22.65], [-3.84, 5.75, 23.96], [-0.0, 7.68, 25.27], [-1.92, 5.76, 25.27], [-1.92, 3.84, 26.56], [-3.89, 5.76, 27.84], [-1.92, 7.69, 6.86], [-3.84, 9.6, 8.22], [-3.84, 7.68, 9.51], [-1.93, 9.6, 9.51], [-1.93, 7.68, 10.8], [-3.84, 9.6, 12.1], [-1.92, 7.68, 14.77], [-3.84, 9.6, 16.08], [-3.84, 7.68, 17.38], [-1.92, 9.6, 17.38], [-1.92, 7.68, 18.67], [-3.84, 9.6, 19.98], [-1.92, 7.68, 22.65], [-3.84, 9.6, 23.96], [-3.83, 7.67, 25.24], [-1.92, 9.59, 25.23], [-1.93, 7.68, 26.56], [-3.83, 9.61, 27.77], [-9.6, 11.53, 6.86], [-0.0, 1.92, 8.22], [-0.0, 0.0, 9.51], [1.91, 1.92, 9.51], [-9.61, 11.52, 10.8], [-0.0, 1.92, 12.1], [-9.6, 11.52, 14.77], [-0.0, 1.92, 16.08], [0.0, 0.0, 17.38], [1.92, 1.92, 17.38], [-9.6, 11.52, 18.67], [-0.0, 1.92, 19.98], [-9.6, 11.52, 22.65], [-0.0, 1.92, 23.96], [-11.51, 11.52, 25.23], [-9.6, 13.43, 25.24], [-9.6, 11.53, 26.56], [-0.01, 1.91, 27.77], [1.92, 3.84, 6.86], [-0.0, 5.76, 8.22], [-0.0, 3.84, 9.51], [1.91, 5.76, 9.51], [1.91, 3.84, 10.8], [0.0, 5.76, 12.1], [1.92, 3.84, 14.77], [0.0, 5.76, 16.08], [-0.0, 3.84, 17.38], [-1.92, 1.92, 17.38], [1.92, 3.84, 18.67], [0.0, 5.76, 19.98], [1.92, 3.84, 22.65], [-0.01, 5.77, 23.96], [-0.01, 3.85, 25.24], [-1.93, 1.93, 25.23], [1.92, 3.84, 26.48], [0.04, 5.75, 27.85], [-1.14, 6.91, 41.04], [-3.09, 4.97, 41.04], [-1.63, 9.3, 41.14], [-4.49, 6.39, 39.05], [-2.57, 8.3, 39.05], [-2.08, 5.9, 39.1], [-1.08, 6.81, 37.02], [-3.0, 4.89, 37.02], [-1.56, 9.21, 37.03], [-4.4, 6.29, 34.99], [-2.47, 8.21, 34.99], [-1.99, 5.81, 34.98], [-0.98, 6.73, 32.98], [-2.93, 4.81, 32.98], [-1.48, 9.13, 32.9], [-4.35, 6.21, 30.94], [-2.44, 8.11, 30.97], [-1.93, 5.75, 30.93], [-4.02, 9.79, 41.04], [-5.97, 7.85, 41.04], [-4.52, 12.18, 41.14], [-7.37, 9.27, 39.05], [-5.45, 11.19, 39.05], [-4.97, 8.78, 39.1], [-3.96, 9.69, 37.02], [-5.88, 7.77, 37.02], [-4.44, 12.09, 37.03], [-7.27, 9.16, 34.99], [-5.35, 11.09, 34.99], [-4.87, 8.69, 34.98], [-3.87, 9.61, 32.97], [-5.8, 7.69, 32.96], [-4.36, 12.01, 32.9], [-7.23, 9.08, 30.94], [-5.34, 11.0, 30.98], [-4.82, 8.62, 30.9], [-6.9, 12.67, 41.04], [-8.85, 10.73, 41.04], [-7.4, 15.06, 41.14], [-10.25, 12.15, 39.05], [-8.33, 14.07, 39.05], [-7.85, 11.66, 39.1], [-6.84, 12.57, 37.02], [-8.76, 10.65, 37.02], [-7.32, 14.97, 37.03], [-10.15, 12.05, 34.99], [-8.23, 13.97, 34.99], [-7.75, 11.57, 34.98], [-6.76, 12.5, 32.99], [-8.67, 10.56, 32.98], [-7.24, 14.9, 32.91], [-10.05, 12.03, 30.98], [-8.16, 13.93, 30.94], [-7.69, 11.51, 30.93], [1.74, 4.03, 41.04], [-0.21, 2.08, 41.04], [1.25, 6.42, 41.14], [-1.61, 3.51, 39.05], [0.31, 5.42, 39.05], [0.8, 3.02, 39.1], [1.8, 3.93, 37.02], [-0.12, 2.01, 37.02], [1.32, 6.33, 37.03], [-1.51, 3.4, 34.99], [0.42, 5.33, 34.99], [0.89, 2.93, 34.98], [1.89, 3.86, 32.96], [-0.04, 1.93, 32.97], [1.41, 6.26, 32.9], [-1.41, 3.4, 30.98], [0.49, 5.29, 30.94], [0.96, 2.89, 30.9]], "relaxed_positions_A": [[-5.76, 7.69, 6.86], [-7.68, 9.6, 8.22], [-7.68, 7.68, 9.51], [-5.77, 9.6, 9.51], [-5.77, 7.68, 10.8], [-7.68, 9.6, 12.1], [-5.76, 7.68, 14.77], [-7.68, 9.6, 16.08], [-7.68, 7.68, 17.38], [-5.76, 9.6, 17.38], [-5.76, 7.68, 18.67], [-7.68, 9.6, 19.98], [-5.76, 7.68, 22.65], [-7.68, 9.6, 23.95], [-3.85, 11.52, 25.22], [-5.77, 9.6, 25.22], [-5.76, 7.68, 26.48], [-7.7, 9.57, 27.81], [-5.76, 11.53, 6.86], [-7.68, 13.44, 8.22], [-7.68, 11.52, 9.51], [-5.77, 13.44, 9.51], [-5.77, 11.52, 10.8], [-7.68, 13.44, 12.1], [-5.76, 11.52, 14.77], [-7.68, 13.44, 16.08], [-7.68, 11.52, 17.38], [-5.76, 13.44, 17.38], [-5.76, 11.52, 18.67], [-7.68, 13.44, 19.98], [-5.76, 11.52, 22.65], [-7.68, 13.44, 23.95], [-7.68, 11.52, 25.24], [-5.76, 13.44, 25.23], [-5.76, 11.52, 26.5], [-7.67, 13.47, 27.81], [-1.92, 3.84, 6.86], [-3.84, 5.76, 8.22], [-3.84, 3.84, 9.51], [-1.93, 5.76, 9.51], [-1.93, 3.84, 10.8], [-3.84, 5.76, 12.1], [-1.92, 3.84, 14.77], [-3.84, 5.76, 16.08], [-3.84, 3.84, 17.38], [-1.92, 5.76, 17.38], [-1.92, 3.84, 18.67], [-3.84, 5.76, 19.98], [-1.92, 3.84, 22.65], [-3.84, 5.76, 23.95], [-0.0, 7.68, 25.23], [-1.92, 5.76, 25.24], [-1.92, 3.84, 26.5], [-3.87, 5.74, 27.8], [-1.92, 7.69, 6.86], [-3.84, 9.6, 8.22], [-3.84, 7.68, 9.51], [-1.93, 9.6, 9.51], [-1.93, 7.68, 10.8], [-3.84, 9.6, 12.1], [-1.92, 7.68, 14.77], [-3.84, 9.6, 16.08], [-3.84, 7.68, 17.38], [-1.92, 9.6, 17.38], [-1.92, 7.68, 18.67], [-3.84, 9.6, 19.98], [-1.92, 7.68, 22.65], [-3.84, 9.6, 23.95], [-3.84, 7.68, 25.22], [-1.92, 9.6, 25.22], [-1.93, 7.68, 26.5], [-3.83, 9.61, 27.78], [-9.6, 11.53, 6.86], [-0.0, 1.92, 8.22], [-0.0, 0.0, 9.51], [1.91, 1.92, 9.51], [-9.61, 11.52, 10.8], [0.0, 1.92, 12.1], [-9.6, 11.52, 14.77], [0.0, 1.92, 16.08], [0.0, 0.0, 17.38], [1.92, 1.92, 17.38], [-9.6, 11.52, 18.67], [0.0, 1.92, 19.98], [-9.6, 11.52, 22.65], [0.0, 1.92, 23.95], [-11.52, 11.52, 25.22], [-9.6, 13.44, 25.22], [-9.6, 11.53, 26.5], [-0.01, 1.91, 27.78], [1.92, 3.84, 6.86], [-0.0, 5.76, 8.22], [-0.0, 3.84, 9.51], [1.91, 5.76, 9.51], [1.91, 3.84, 10.8], [0.0, 5.76, 12.1], [1.92, 3.84, 14.77], [0.0, 5.76, 16.08], [0.0, 3.84, 17.38], [-1.92, 1.92, 17.38], [1.92, 3.84, 18.67], [0.0, 5.76, 19.98], [1.92, 3.84, 22.65], [-0.0, 5.76, 23.94], [-0.0, 3.85, 25.22], [-1.92, 1.92, 25.22], [1.92, 3.84, 26.48], [0.03, 5.78, 27.81], [-1.11, 6.88, 41.08], [-3.06, 4.94, 41.08], [-1.6, 9.27, 41.18], [-4.46, 6.36, 39.09], [-2.54, 8.28, 39.09], [-2.05, 5.88, 39.14], [-1.05, 6.78, 37.07], [-2.97, 4.87, 37.07], [-1.52, 9.18, 37.08], [-4.38, 6.28, 35.04], [-2.46, 8.2, 35.04], [-1.98, 5.8, 35.03], [-0.98, 6.73, 33.03], [-2.93, 4.81, 33.03], [-1.48, 9.13, 32.98], [-4.35, 6.23, 31.02], [-2.46, 8.12, 31.06], [-1.94, 5.76, 30.98], [-3.99, 9.76, 41.08], [-5.94, 7.82, 41.08], [-4.48, 12.15, 41.18], [-7.34, 9.24, 39.09], [-5.42, 11.16, 39.09], [-4.93, 8.76, 39.14], [-3.93, 9.66, 37.07], [-5.85, 7.75, 37.07], [-4.41, 12.06, 37.08], [-7.26, 9.15, 35.04], [-5.34, 11.08, 35.04], [-4.86, 8.68, 35.02], [-3.87, 9.61, 33.02], [-5.8, 7.69, 33.02], [-4.36, 12.01, 32.98], [-7.23, 9.11, 31.02], [-5.34, 11.0, 31.05], [-4.83, 8.63, 30.96], [-6.87, 12.64, 41.08], [-8.82, 10.7, 41.08], [-7.36, 15.03, 41.18], [-10.22, 12.12, 39.09], [-8.3, 14.04, 39.09], [-7.81, 11.64, 39.14], [-6.81, 12.54, 37.07], [-8.73, 10.63, 37.07], [-7.29, 14.94, 37.08], [-10.14, 12.04, 35.03], [-8.22, 13.96, 35.04], [-7.74, 11.56, 35.03], [-6.76, 12.51, 33.03], [-8.67, 10.56, 33.03], [-7.23, 14.9, 32.98], [-10.06, 12.04, 31.06], [-8.17, 13.93, 31.02], [-7.7, 11.52, 30.98], [1.77, 4.0, 41.08], [-0.18, 2.06, 41.08], [1.28, 6.39, 41.18], [-1.58, 3.48, 39.09], [0.34, 5.4, 39.09], [0.83, 3.0, 39.14], [1.83, 3.9, 37.07], [-0.09, 1.98, 37.07], [1.36, 6.3, 37.08], [-1.5, 3.4, 35.03], [0.43, 5.32, 35.04], [0.9, 2.92, 35.02], [1.89, 3.86, 33.02], [-0.04, 1.93, 33.02], [1.41, 6.26, 32.98], [-1.42, 3.4, 31.05], [0.47, 5.29, 31.02], [0.95, 2.89, 30.96]], "largest_force_eV_per_A": 0.024}, "run_times": ["structure search with the learned potential PET-MAD and D3 (180 atoms): 192 s on 16 vCPUs (Intel Xeon).", "r²SCAN+rVV10 potentials and edges of a bulk crystal in our DFT code (6 atoms): 5 s on 16 vCPUs (AMD EPYC).", "HSE06 band edges of a bulk crystal in our DFT code (6 atoms): 5 s on 16 vCPUs (AMD EPYC).", "r²SCAN+rVV10 relaxation of a slab in our DFT code, 3 runs (72 to 180 atoms): 52 to 1,077 s each on 16 vCPUs (AMD EPYC, Intel Xeon).", "r²SCAN+rVV10 single point of a slab in our DFT code, 3 runs (72 to 180 atoms): 88 to 276 s each on 16 vCPUs (AMD EPYC, Intel Xeon)."]}